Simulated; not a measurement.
{"property": "segregation of a dopant, solute or vacancy to a planar fault", "host": "CdS", "host_structure": "wurtzite", "fault": "I2 stacking fault on (0 0 0 1)", "guest": "interstitial He, neutral", "series": ["Interstitials at the I2 stacking fault on (0 0 0 1) in wurtzite CdS"], "definition": "A segregation energy is that of the cell with the guest at a site, less that with it at the reference, 11.7 Å from the fault's middle. A negative one means that the fault binds the guest. The record is for this charge alone, which needn't be the stable one.", "method": "r²SCAN, with plane waves and PAW, in a fixed periodic cell of 192 sites, in which the faults lie 27 Å apart and the guest 14.4 Å from its images. The learned potential PET-MAD, which knows no charge, relaxed 23 starts, in the empty spheres and bonds near the fault and far from it. r²SCAN relaxed every atom from 9 starts, among them the potential's lowest forms, shaken and without symmetry. The plane waves faded out smoothly about a cutoff of 390 eV, with Gaussian smearing of 0.01 eV, and energies are taken to zero width. The k-mesh was 2×2×1, shifted off Γ. The DFT code's search for lower electronic states ran on each final structure, and included magnetic ones. HSE06 and PBEsol repeated the main sites as single points on r²SCAN's structures, at 300 and 300 eV. The structures were scaled by 0.991 for PBEsol, which brings the pure host to that functional's own volume. There is no spin–orbit coupling, and no vibration or temperature. Neighbours are listed out to 3.10 Å, or to 1.22 times the nearest one's distance if that is more.", "known_errors": "No segregation energy has been checked against a measurement. Wider or longer cells moved ten guests' energies by 0.003 eV (3%) on average, and at most by 0.019. A search with about three times the starts, and harder shakes, changed one of 32 cases drawn at random by over 0.01 eV: an interstitial H, by 0.08. None of those guests had a lone pair.", "segregation_energy_on_the_lowest_site_found_in_the_fault's_own_layers_eV": {"r2SCAN": 0.128, "HSE06": 0.134, "PBEsol": 0.141}, "agreement": "The methods agree on the sign. They span 0.013, or 10% of their mean size.", "lowest_site_near_the_fault": {"height_ang": 4.94, "segregation_energy_eV": {"r2SCAN": -0.001, "HSE06": -0.001, "PBEsol": -0.001}}, "sites": [{"height_ang": -1.26, "segregation_energy_eV": {"r2SCAN": 0.265}, "r2SCAN": {"neighbours_ang": "4 S at 2.607, 3 Cd at 2.933, 3 Cd at 2.949", "bader_charge_e": -0.06, "gap_on_a_mesh_that_misses_the_band_edges_eV": 2.19}}, {"height_ang": 1.27, "segregation_energy_eV": {"r2SCAN": 0.128, "HSE06": 0.134, "PBEsol": 0.141}, "r2SCAN": {"neighbours_ang": "1 Cd at 2.609, 3 Cd at 2.617, 3 S at 2.937, 3 S at 2.942", "bader_charge_e": -0.05, "gap_on_a_mesh_that_misses_the_band_edges_eV": 2.2}}, {"height_ang": -2.12, "segregation_energy_eV": {"r2SCAN": 0.129}, "r2SCAN": {"neighbours_ang": "1 Cd at 2.605, 3 Cd at 2.618, 3 S at 2.935, 3 S at 2.941", "bader_charge_e": -0.05, "gap_on_a_mesh_that_misses_the_band_edges_eV": 2.19}}, {"height_ang": 2.12, "segregation_energy_eV": {"r2SCAN": 0.264}, "r2SCAN": {"neighbours_ang": "4 S at 2.608, 3 Cd at 2.933, 3 Cd at 2.949", "bader_charge_e": -0.06, "gap_on_a_mesh_that_misses_the_band_edges_eV": 2.19}}, {"height_ang": 4.94, "segregation_energy_eV": {"r2SCAN": -0.001, "HSE06": -0.001, "PBEsol": -0.001}, "r2SCAN": {"neighbours_ang": "3 Cd at 2.718, 3 S at 2.821, 3 S at 3.099, 3 Cd at 3.273", "bader_charge_e": -0.05, "gap_on_a_mesh_that_misses_the_band_edges_eV": 2.19}}, {"height_ang": 11.71, "role": "the reference", "stands_at_eV": 0.0, "r2SCAN": {"neighbours_ang": "3 Cd at 2.719, 3 S at 2.820, 3 S at 3.097, 3 Cd at 3.272", "bader_charge_e": -0.05, "gap_on_a_mesh_that_misses_the_band_edges_eV": 2.18}}], "relaxation_volume_at_the_reference_from_the_cell's_pressure_r2SCAN_ang3": 2.9, "clean_fault_r2SCAN": {"energy_mJ_per_m2": 12.5, "expansion_along_the_normal_ang": 0.011, "volume_for_each_site_ang3": 25.41}, "perfect_crystal_r2SCAN": {"space_group": "P6_3mc (186)", "unstrained_cell_to_which_the_indices_refer": {"a_ang": 4.164, "b_ang": 4.164, "c_ang": 6.765, "alpha": 90.0, "beta": 90.0, "gamma": 120.0}, "bulk_modulus_at_fixed_shape_and_sites_GPa": 60, "unstrained_gap_eV": 1.64}, "structures_r2SCAN": {"about": "The atoms are those nearest the guest, in Å from it, with z along the fault's normal.", "cell_ang": [[12.492, -7.212, 0.0], [0.0, 14.424, 0.0], [-2.082, -1.202, 27.071]], "at_a_height_of_1.27_ang": ["He 0.000 0.000 0.000", "Cd 0.000 0.000 2.609", "Cd -2.136 -1.234 -0.874", "Cd 2.136 -1.233 -0.874", "Cd 0.000 2.467 -0.874", "S -2.080 1.201 -1.689", "S 2.080 1.201 -1.689", "S 0.000 -2.402 -1.689", "S -2.081 -1.201 1.698", "S 2.081 -1.201 1.698", "S 0.000 2.403 1.698"], "at_the_reference": ["He 0.000 0.000 0.000", "Cd -2.132 -1.230 -1.155", "Cd 0.000 2.461 -1.155", "Cd 2.131 -1.231 -1.155", "S -2.114 -1.220 1.412", "S 0.000 2.441 1.412", "S 2.114 -1.220 1.412", "S 2.074 1.197 -1.963", "S 0.000 -2.395 -1.963", "S -2.074 1.197 -1.963", "Cd -2.075 1.198 2.228", "Cd 0.000 -2.396 2.228", "Cd 2.075 1.198 2.228"]}, "run_times": ["r²SCAN relaxation of the perfect crystal, in the DFT code (4 atoms): 13 s on 8 vCPUs (AMD EPYC).", "r²SCAN relaxation of a fault, with single points of it and of the perfect crystal, in the DFT code (16 atoms): 48 s on 16 vCPUs (AMD EPYC).", "a search of a guest's sites and forms on the learned potential PET-MAD (192 atoms): 132 s on 16 vCPUs (AMD EPYC).", "r²SCAN runs of the wide cell without a guest, in the DFT code, 2 runs (192 atoms): 37 to 212 s each on 16 vCPUs (Intel Xeon).", "r²SCAN relaxation and single point of a guest at one site, in the DFT code, 9 runs (193 atoms): 396 to 1,202 s each on 16 vCPUs (AMD EPYC, Intel Xeon).", "HSE06 single points on r²SCAN's structures, in the DFT code (193 atoms): 3,837 s on 32 vCPUs (AMD EPYC).", "PBEsol search for the perfect crystal's volume, in the DFT code (4 atoms): 5 s on 8 vCPUs (AMD EPYC).", "PBEsol single points on r²SCAN's structures, in the DFT code, 3 runs (193 atoms): 215 to 305 s each on 16 vCPUs (AMD EPYC, Intel Xeon 6975P-C)."]}